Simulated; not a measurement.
{"formula": "FrBiO3", "space_group": "R-3", "property": "band gap", "method": {"name": "HSE06, without phonons or spin–orbit coupling, but for the values that name the coupling", "program": "dft", "known_error": "In our tests on 150 semiconductors to which it gave 1 to 4 eV, HSE06 missed the measured gap by 0.3 eV on average, and was up to about 1 eV too narrow in ionic ones."}, "notes": ["HSE06's band edges were sought on its k-mesh, at points where the ground state's bands lie at or near their edges, and where its own levels pointed to a narrower gap. So a place that symmetry doesn't fix is usually taken from those bands, and is only rough.", "The change that spin–orbit coupling makes to the gap is from HSE06 made self-consistent with it.", "Coordinates of k are in the reciprocal axes of the conventional cell.", "The remaining notes are on the crystal's structure and ground state.", "Nearly all the compounds of Fr from which the hull is built are copies of like elements' compounds, so a missing competing phase is likelier than usual."], "values": {"band_gap_eV": 2.31, "gap_type": "indirect", "valence_top_at": "near k = (0.45, −0.13, 0.8)", "conduction_bottom_at": "Γ", "least_direct_gap_eV": 2.38, "least_direct_gap_at": "Γ", "band_gap_with_spin_orbit_eV": 2.3, "gap_type_with_spin_orbit": "indirect, but nearly direct", "least_direct_gap_with_spin_orbit_eV": 2.31}, "structure": {"cell": {"a": 5.797, "c": 22.419}, "sites": [["Fr", "6c", 0, 0, 0.1263], ["Bi", "6c", 0, 0, 0.3341], ["O", "18f", 0.002, 0.4183, 0.9448]], "relaxed_in": "r²SCAN", "starting_structure": "a guess, made by putting other elements into another crystal's structure, with its cell estimated from like compounds, by learned potentials and a fit to DFT's volumes"}, "ground_state": {"method": "r²SCAN", "program": "dft", "energy_above_hull_meV_per_atom": 0, "band_gap_eV": 1.5, "band_gap_with_spin_orbit_eV": 1.5, "magnetic_order": "none"}, "run_times": {"this_property": ["HSE06 single point with band energies, 2 runs (10 atoms): 10 s (25 k-points, bands at 1 k-point) and 46 s (81 k-points, bands at 4 k-points) on 16 vCPUs (Intel Xeon).", "HSE06+SOC single point with band energies (10 atoms, 25 k-points, bands at 1 k-point): 1.9 min on 32 vCPUs (AMD EPYC).", "Together these used 74 vCPU-minutes."]}}